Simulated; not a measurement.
{"property": "cleavage with guests", "host": "Al", "host_structure": "fcc", "plane": "(1 1 1)", "guest": "As on Al sites", "coverage": "3.63 per nm², which is 1 in 4 of the plane's own cells", "series": ["The cleavage of fcc Al on (1 1 1), with guests on Al sites, 1 in 4 cells", "The cleavage of fcc Al on (1 1 1), with As on Al sites"], "definition": "The guests lie in an ordered sheet at the cut. The work of separation is the energy to part the crystal at a cut, per unit area, and so is the sum of the two new faces' energies. The rigid one moves the two sides apart with no atom relaxed, and the traction is its slope with the opening. The relaxed work's change for each guest is the guest's energy on the new face less that in the crystal, which is the segregation energy in Rice and Wang's theory of embrittlement. A negative one weakens the crystal. The number of guests is fixed, as in a fast fracture, and every cell is neutral. The relaxed work takes them from their lowest form in the crystal to their lowest on a face, and the rigid one parts the crystal as it has relaxed around them. The rigid values are those of one cut. The cut one layer further along, or one that leaves the guests on the other half, can be weaker. Other defects of the same atoms in the crystal, such as an interstitial guest beside a vacancy, weren't searched, and may be lower. The z axis is the plane's normal, so a slab's upper face is (1 1 1).", "method": "r²SCAN in VASP 6.6.1 (a patched build), on 28 sites that are 16.1 Å thick, in a cell of 5.64 × 5.64 Å at 60°, with about 12.5 Å of vacuum once they're apart. The learned potential PET-MAD ranked the plane's cuts, of which r²SCAN's lowest was taken, and searched the clean faces for a reconstruction in this cell. It then relaxed the guest from the faces' outermost Al sites, and from each sort of Al site in the crystal, in 23 relaxations. r²SCAN relaxed the lowest forms, and every value and structure here is DFT's. In the crystal the plane's lattice and the cell's lean were held, and its height relaxed on the coarser mesh, so the traction at no opening isn't quite zero. The guest was given no moment of its own in its relaxations. Proposed forms in which a layer peels off, or a whole dense plane of a clean face slides onto other sites, were left out, since in a metastable crystal they begin another phase. The slab's middle, with 4 of its atoms, was held as in the crystal. The rest was relaxed on 48 k-points, and the energy is on 121 k-points, with Methfessel–Paxton smearing of 0.4 eV and, where its faces differ, a dipole correction. A relaxation had that only if the slab has a gap and its two vacuum levels differ by over 1 eV. The closed cell has the same points in the plane, and its cut was opened by lengthening its third vector, with fewer points along that as it opens, which can move the curve's tail by up to 3% of the work. All values are from plane waves to 600 eV and the PAW datasets Al and As_d. Stresses were corrected for the basis's Pulay stress. The clean cells were run without spin. PBEsol, RPBE and r²SCAN+rVV10 repeated the key energies, and the traction at r²SCAN's peak, as single points on its structures, strained to their own lattices, but for r²SCAN+rVV10, which is on r²SCAN's. The other functionals had the starting moments of r²SCAN's magnetic states, and tried no others. Bader's charges are from critic2. Neighbours are listed out to 3.44 Å, or to 1.22 times the nearest one's distance if that is more, and gaps are those on the k-mesh. There is no spin–orbit coupling, zero-point motion or temperature.", "known_errors": "On the cases calculated so far, the main method missed its check against published measurements, most of them taken from abstracts or at second hand: against solutes' measured enthalpies of segregation to elements' surfaces, the sign was right in 63 of 69. The size was off by 85% (0.33 eV) at the median of 30, and typically 1.7 times the measured one, and the order was right in 87% of the pairs whose measurements differ by over 30%. In a few tests, a finer k-mesh, a thicker slab or single points in a second code, our DFT code, moved a guest's change in the relaxed work by about 0.01 eV, or under 1% of its cell's work. A harder search of 9 random cases moved none by over 0.01 eV. Those forms are included, but a face, or a guest on a site, may have a lower one too. The changes in the rigid work and the traction depend far more on the guest's form, and on how it lies to the cut: with N in AlN, two equally low forms give the first as 0.0 and −1.0 eV. ", "change_in_the_relaxed_work_eV_per_guest": {"r2SCAN": -0.89, "PBEsol": -0.58, "RPBE": -0.8, "r2SCAN+rVV10": -0.82}, "agreement_on_that_change": "The methods agree on the sign. They span 0.31 eV, or 40% of their mean size.", "change_in_the_relaxed_work_percent": {"r2SCAN": -27.5, "PBEsol": -17.0, "RPBE": -29.5, "r2SCAN+rVV10": -21.8}, "change_in_the_rigid_work_eV_per_guest": {"r2SCAN": -0.58, "PBEsol": -0.43, "RPBE": -0.48, "r2SCAN+rVV10": -0.55}, "change_in_the_peak_traction_percent": {"r2SCAN": -21.1, "PBEsol": -12.9, "RPBE": -16.7, "r2SCAN+rVV10": -19.7}, "agreement_on_the_traction's_change": "The methods agree on the sign. They span 8.2 percentage points, or 47% of their mean size.", "relaxed_work_of_separation_J_per_m2": {"with_guests": {"r2SCAN": 1.37, "PBEsol": 1.621, "RPBE": 1.068, "r2SCAN+rVV10": 1.724}, "clean": {"r2SCAN": 1.89, "PBEsol": 1.954, "RPBE": 1.514, "r2SCAN+rVV10": 2.2}}, "peak_traction_GPa": {"with_guests": {"r2SCAN": 10.7, "PBEsol": 10.6, "RPBE": 9.01, "r2SCAN+rVV10": 11.2}, "clean": {"r2SCAN": 13.6, "PBEsol": 12.1, "RPBE": 10.8, "r2SCAN+rVV10": 14.0}}, "cut": {"bonds_broken_in_the_cell": "12 Al–Al of 2.82 Å", "outermost_atoms": "4 Al on both faces", "gap_between_its_atomic_planes_ang": 2.3}, "perfect_crystal_r2SCAN": {"space_group": "Fm-3m (225)", "conventional_cell_to_which_the_indices_refer": {"a_ang": 3.988}, "atoms": [{"element": "Al", "neighbours_ang": "12 Al at 2.820", "bader_charge_e": 0.0}]}, "guest_in_the_crystal_r2SCAN": {"distance_from_the_cut's_middle_ang": 1.16, "neighbours_ang": "6 Al at 2.820, 6 Al at 2.848", "bader_charge_e": -1.58, "expansion_along_the_normal_on_the_coarser_mesh_ang": 0.0, "that_on_the_finer_mesh_estimated_from_its_remaining_stress_ang": 0.09, "starts_on_the_coarser_mesh": [{"start": "one of the search's", "ended": "as the one given"}], "structure": {"cell_ang": [[5.64, 0.0, 0.0], [2.82, 4.884, 0.0], [-2.82, -1.628, 16.121]], "atoms_ang": ["Al 1.410 0.814 1.138", "Al 2.819 1.627 3.459", "Al 4.230 2.442 5.763", "Al 5.640 3.256 8.057", "Al 7.050 4.070 10.368", "Al 8.451 4.879 12.640", "Al 2.811 3.261 1.178", "Al 4.230 4.072 3.459", "Al 5.640 4.884 5.761", "Al 7.050 5.698 8.057", "Al 8.459 6.513 10.359", "Al 9.870 7.337 12.640", "Al 11.280 8.141 14.970", "Al 4.230 0.804 1.178", "Al 5.642 1.627 3.459", "Al 7.050 2.442 5.761", "Al 8.460 3.256 8.057", "Al 9.870 4.069 10.359", "Al 11.289 4.879 12.640", "Al 12.690 5.699 14.970", "Al 5.649 3.261 1.178", "Al 7.050 4.070 3.450", "Al 8.460 4.884 5.761", "Al 9.870 5.699 8.055", "Al 11.282 6.513 10.359", "Al 12.690 7.327 12.680", "Al 14.100 8.141 14.970", "As 9.870 5.699 14.970"]}}, "guest_on_a_face_r2SCAN": {"face": "upper", "height_over_the_host's_outermost_atom_ang": 0.53, "neighbours_ang": "1 Al at 2.488, 2 Al at 2.507, 1 Al at 2.739, 1 Al at 3.231", "bader_charge_e": -1.81, "work_function_eV": {"upper_face": 4.41, "lower_face": 4.1}, "starts_on_the_coarser_mesh": [{"start": "one of the search's", "ended": "as the one given"}, {"start": "one of the search's", "energy_eV": 0.11, "face": "upper", "height_over_the_host's_outermost_atom_ang": 0.49, "neighbours_ang": "2 Al at 2.494, 1 Al at 2.667, 2 Al at 2.979, 2 Al at 3.275"}], "structure": {"cell_ang": [[5.64, 0.0, 0.0], [2.82, 4.884, 0.0], [0.0, 0.0, 26.3]], "atoms_ang": ["Al 1.411 0.812 6.192", "Al 2.823 1.627 8.518", "Al 4.233 2.440 10.835", "Al 5.640 3.256 13.158", "Al 7.035 4.077 15.496", "Al 8.470 4.877 17.704", "Al 2.823 3.253 6.184", "Al 4.230 4.066 8.518", "Al 5.646 4.881 10.833", "Al 7.050 5.699 13.158", "Al 8.468 6.513 15.462", "Al 9.874 7.312 17.761", "Al 12.064 8.522 20.011", "Al 4.235 0.812 6.188", "Al 5.640 1.624 8.519", "Al 7.056 2.440 10.827", "Al 8.460 3.256 13.158", "Al 9.891 4.075 15.450", "Al 11.260 4.865 18.211", "Al 13.237 5.936 20.019", "Al 5.642 3.252 6.191", "Al 7.053 4.067 8.517", "Al 8.465 4.880 10.833", "Al 9.870 5.699 13.158", "Al 11.282 6.492 15.481", "Al 12.690 7.306 17.705", "Al 15.156 7.758 20.417", "As 11.124 5.005 20.943"]}}, "clean_slab_r2SCAN": {"work_function_eV": 4.08, "largest_move_from_the_crystal's_sites_ang": 0.04}, "rigid_opening_with_guests_r2SCAN": {"columns": ["opening_ang", "energy_J_per_m2", "traction_GPa"], "rows": ["0 | 0.0 | -1.14", "0.25 | 0.113 | 8.52", "0.45 | 0.311 | 10.7", "0.49 | 0.354 | 10.7", "0.65 | 0.523 | 10.2", "0.9 | 0.754 | 8.32", "1.4 | 1.089 | 5.08", "2.2 | 1.365 | 2.25", "apart | 1.553 | –"]}, "rigid_opening_clean_r2SCAN": {"columns": ["opening_ang", "energy_J_per_m2", "traction_GPa"], "rows": ["0 | 0.0 | 0.33", "0.25 | 0.172 | 11.3", "0.45 | 0.427 | 13.6", "0.65 | 0.695 | 12.9", "0.9 | 0.986 | 10.3", "1.4 | 1.387 | 5.84", "2.2 | 1.692 | 2.41", "apart | 1.893 | –"]}, "run_times": ["r²SCAN relaxation of the crystal, in VASP (1 atoms): 97 s on 16 vCPUs (AMD EPYC).", "a search of cuts and their faces on the learned potential PET-MAD (7 atoms): 77 s on 16 vCPUs (AMD EPYC).", "r²SCAN relaxation of a slab, in VASP (7 atoms): 46 s on 16 vCPUs (AMD EPYC).", "r²SCAN relaxation of a slab, from a shake, in VASP (7 atoms): 198 s on 16 vCPUs (AMD EPYC).", "a search of faces in a wider cell on the learned potential PET-MAD (28 atoms): 206 s on 16 vCPUs (AMD EPYC).", "r²SCAN relaxation of a slab, in VASP, 3 runs (28 atoms): 111 to 1,173 s each on 32 vCPUs (AMD EPYC, Intel Xeon).", "r²SCAN relaxation of a slab, from a shake, in VASP (28 atoms): 769 s on 32 vCPUs (AMD EPYC).", "a search of a guest's sites on the learned potential PET-MAD (28 atoms): 79 s on 16 vCPUs (AMD EPYC).", "r²SCAN single point of the closed cell, in VASP, 3 runs (28 atoms): 97 to 247 s each on 32 vCPUs (AMD EPYC, Intel Xeon).", "r²SCAN single point of a slab, in VASP, 4 runs (28 atoms): 180 to 852 s each on 32 vCPUs (AMD EPYC).", "r²SCAN single point of a partly opened cut, in VASP, 13 runs (28 atoms): 197 to 363 s each on 32 vCPUs (AMD EPYC, Intel Xeon).", "PBEsol relaxation of the crystal, in VASP (1 atoms): 20 s on 16 vCPUs (AMD EPYC).", "PBEsol single point of the closed cell, in VASP, 2 runs (28 atoms): 110 to 165 s each on 32 vCPUs (AMD EPYC).", "PBEsol single point of a slab, in VASP, 4 runs (28 atoms): 73 to 284 s each on 32 vCPUs (AMD EPYC, Intel Xeon).", "PBEsol single point of a partly opened cut, in VASP, 2 runs (28 atoms): 100 to 164 s each on 32 vCPUs (AMD EPYC).", "RPBE relaxation of the crystal, in VASP (1 atoms): 23 s on 16 vCPUs (AMD EPYC).", "RPBE single point of the closed cell, in VASP, 2 runs (28 atoms): 101 to 104 s each on 32 vCPUs (AMD EPYC, Intel Xeon).", "RPBE single point of a slab, in VASP, 4 runs (28 atoms): 60 to 310 s each on 32 vCPUs (AMD EPYC, Intel Xeon).", "RPBE single point of a partly opened cut, in VASP, 2 runs (28 atoms): 131 to 137 s each on 32 vCPUs (AMD EPYC, Intel Xeon).", "r²SCAN+rVV10 single point of the closed cell, in VASP, 2 runs (28 atoms): 144 to 255 s each on 32 vCPUs (Intel Xeon).", "r²SCAN+rVV10 single point of a slab, in VASP, 4 runs (28 atoms): 183 to 1,061 s each on 32 vCPUs (AMD EPYC).", "r²SCAN+rVV10 single point of a partly opened cut, in VASP, 2 runs (28 atoms): 382 to 526 s each on 32 vCPUs (AMD EPYC).", "r²SCAN relaxation of the crystal with its guest, in VASP (28 atoms): 161 s on 32 vCPUs (AMD EPYC)."]}